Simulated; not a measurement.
{"material": "I4₁/amd YSi₂(103) on C2/c LaNbO₄(010)", "family": "metals on semiconductors and insulators", "design": {"substrate": "LaNbO4", "film": "YSi2", "fit": 1}, "method": "One abrupt interface between two stoichiometric slabs in vacuum, at 0 K, with the film strained to the substrate. Indices are on the axes of each space group's standard setting. Each crystal was relaxed beforehand in r²SCAN+rVV10 in VASP. The learned potential PET-MAD ranked its faces and endings, and with D3 chose the arrangement, and but for magnetic metals and some other magnets set the film's thinning and inner displacements and each slab's far face, which DFT holds as they are. r²SCAN+rVV10 in our DFT code (PAW, 480 eV, dipole correction) relaxed up to 6 Å on each side of the interface, and the same atoms of each slab alone, for up to three pairs of endings. The values are those of the pair with the highest work of separation less the cost of its two cuts, which is the potential's less what the bare slabs gain in DFT. Band edges are those of the unstrained bulk crystals in HSE06, plus any spin–orbit shift from r²SCAN in VASP, lined up by the atoms' potentials in each slab's middle, and followed to the interface along any field there.", "check_against_measurements": {"summary": "The barriers were compared with published measurements on 249 pairs, whatever face was measured and with a pair's two barriers related by its measured gap, and were 0.45 eV off for electrons and 0.53 for holes (root mean square), with the largest misses on wide gaps. Their differences between two substrates under one metal beat predicting none, though for electrons only narrowly without the gaps of over 5 eV, but those between two metals on one substrate didn't: they were 0.44 eV off against 0.38, though 70% of those measured at 0.2 eV or more had the right sign. The works were compared with those of 62 pairs, mostly from liquid drops on ceramics or glass and then raised by 28% (the median by which the solid metals' calculated surface energies exceed their liquids' measured surface tensions), and were 0.76 J/m² too high on average, most of all on nitrides, SiC and diamond, and their differences were worse than predicting none (1.04 against 0.54 J/m²). The dipole is unchecked. Where two metals' barriers were calculated to differ by 0.65 eV or more, the measured difference was typically a third of that, so a ranking of metals is the calculation's, and may not hold in real contacts. The 25 electron barriers that were calculated at 0.6 eV or less, with 1.5 eV or more for holes, were 0.5 eV too low on average. About a fifth of the library was added after this comparison: most of its magnets, ordered alloys and semimetals, every crystal of over 24 atoms, and those with Pr, Nd or a noble gas. Eleven electron barriers with those metals, seven of them Cr's, were then 0.77 eV off, or 0.43 without Cr on BN, which was 2.2 eV too low. Three more were stopped unfinished.", "properties": {"electron barrier": {"bar": "missed, with an error in a change of substrate of 0.63 eV, against a bar of 0.40 and 1.31 for predicting no change", "least_change_taken_as_resolved": "0.65 eV"}, "hole barrier": {"bar": "missed, with an error in a change of substrate of 0.80 eV, against a bar of 0.40 and 1.71 for predicting no change", "least_change_taken_as_resolved": "0.8 eV"}}, "failed": {"a barrier's change between two metals on one substrate": "an error of 0.44 eV, against a bar of 0.40 and 0.38 for predicting no change", "work of separation": "an error in a change of 1.04 J/m², against a bar of 0.45 and 0.54 for predicting no change"}}, "known_limit": "Against measurements of liquid metals on crystals with a gap, this method's works of separation did worse than predicting no change. They are those of ideal, clean faces, and can be many times the measured ones, above all on diamond, SiC and nitrides. Our DFT code often warns that a k-mesh, which is shifted off Γ, lacks the crystal's symmetry. For 107 bulk crystals with that warning, the HSE06 gaps were within 0.1 eV of VASP's. Its effect on the slabs is untested.", "warnings": ["Nothing tests how far the two crystals would react in time, or whether this interface could be grown. Other faces, endings or oxygen contents can give very different values."], "caution": "Some of these results are doubtful; see the notes after them.", "substrate": {"formula": "LaNbO4", "space_group": "C2/c", "lattice_lengths_A": [7.321, 11.467, 5.193], "face": "(010)", "cells_in_the_ending": 1, "outer_planes_before_relaxing": "O₂, La at 0.9 Å, Nb at 1.2 Å, O₂ at 2.0 Å", "on_the_relaxed_bare_face": "each element's outermost atom lies at a depth of 0.0 Å for O, 0.9 Å for La and 1.1 Å for Nb", "hse06_gap_eV": 5.26, "r2scan_rvv10_gap_without_spin_orbit_coupling_eV": 4.21, "spin_orbit_coupling_included": true, "bare_ionisation_energy_eV": 7.89, "bare_electron_affinity_eV": 2.63}, "film": {"formula": "YSi2", "space_group": "I4_1/amd", "lattice_lengths_A": [3.953, 3.953, 14.593], "face": "(103)", "cells_in_the_ending": 1, "outer_planes_before_relaxing": "Si, YSi at 0.8 Å, YSi at 1.6 Å, Si at 2.3 Å", "on_the_relaxed_bare_face": "each element's outermost atom lies at a depth of 0.0 Å for Si and 0.9 Å for Y", "note": "The lattice lengths are the unstrained crystal's, and the bare levels the strained film's.", "bare_work_function_eV": 4.37}, "fit": "3 cells of YSi₂(103) on 4 of LaNbO₄(010), with [33-1] along [101], in 115.1 Å² and 264 atoms; the film is strained by +3.3% and +0.0% in the plane and −1.4% along its normal", "values": {"electron_barrier_eV": 0.77, "hole_barrier_eV": 4.5, "work_of_separation_J_per_m2": 0.67, "shortest_distance_across_A": 1.69, "interface_dipole_eV": 0.97}, "standard_errors": {}, "definitions": {"electron_barrier_eV": "The substrate's conduction edge less the Fermi level.", "hole_barrier_eV": "The Fermi level less the substrate's valence edge.", "work_of_separation_J_per_m2": "The energy to part the interface into two relaxed slabs, with the film still strained.", "shortest_distance_across_A": "The shortest distance between an atom of the substrate and one of the film.", "interface_dipole_eV": "How far joining raises the film's levels against the substrate's, from where a common vacuum level puts them."}, "search": ["the learned potential PET-MAD, with D3's dispersion, relaxed 32 placings, and has a work of separation of 0.72 J/m² for this one", "LaNbO₄ ends, before relaxing and in one cell of its face, in O₂, La at 0.9 Å, Nb at 1.2 Å, O₂ at 2.0 Å", "YSi₂ ends, before relaxing and in one cell of its face, in Si, YSi at 0.8 Å, YSi at 1.6 Å, Si at 2.3 Å"], "other_endings": [], "bonding": "shortest distance across 1.69 Å (Si–O, the film's atom first); contacts within 1.17 times their covalent radii and 0.7 Å of both atoms' shortest: Si–O 0.9 per nm² at 1.69 Å, Y–O 1.7 per nm² at 2.28–2.31 Å, Si–La 3.5 per nm² at 3.21–3.71 Å, Y–La 0.9 per nm² at 3.76 Å", "structure": {"cell_A": [[0.817, 11.083, 0.0], [-9.977, 5.542, 0.0], [0.0, 0.0, 48.0]], "symbols": "O O La Nb O O O O Nb La O O O O La Nb O O O O Nb La O O O O La Nb O O O O Nb La O O O O La Nb O O O O Nb La O O O O La Nb O O O O Nb La O O O O La Nb O O O O Nb La O O O O La Nb O O O O Nb La O O O O La Nb O O O O Nb La O O O O La Nb O O O O Nb La O O O O La Nb O O O O Nb La O O O O La Nb O O O O Nb La O O O O La Nb O O O O Nb La O O O O La Nb O O O O Nb La O O O O La Nb O O O O Nb La O O O O La Nb O O O O Nb La O O O O La Nb O O O O Nb La O O Si Si Y Y Si Si Si Si Y Y Si Si Si Si Y Y Si Si Si Si Y Y Si Si Si Si Y Y Si Si Si Si Y Y Si Si Si Si Y Y Si Si Si Si Y Y Si Si Si Si Y Y Si Si Si Si Y Y Si Si Si Si Y Y Si Si Si Si Y Y Si Si", "substrate_atoms": 192, "positions_from_the_learned_potential_A": [[0.48, 10.01, 6.63], [-1.85, 6.63, 6.63], [-3.28, 8.32, 7.51], [-0.89, 5.55, 7.74], [-1.72, 9.82, 8.53], [0.36, 6.81, 8.53], [-2.32, 6.88, 9.34], [-4.24, 9.75, 9.34], [-3.08, 11.09, 10.1], [-0.68, 8.32, 10.43], [-4.67, 6.36, 11.27], [-1.9, 10.26, 11.27], [-2.11, 7.48, 12.31], [-4.46, 9.14, 12.31], [-0.89, 5.54, 13.18], [-3.28, 8.31, 13.48], [-4.42, 7.0, 14.29], [-2.15, 9.62, 14.29], [0.45, 9.62, 15.03], [-1.82, 7.0, 15.03], [-0.69, 8.31, 15.85], [-3.08, 11.08, 16.15], [-1.86, 9.14, 17.02], [0.49, 7.48, 17.02], [0.7, 10.25, 18.04], [-2.07, 6.37, 18.04], [-3.28, 8.31, 18.91], [-0.89, 5.54, 19.21], [-1.62, 9.77, 20.03], [0.24, 6.85, 20.03], [-2.35, 6.85, 20.77], [-4.21, 9.77, 20.77], [-3.08, 11.08, 21.59], [-0.69, 8.31, 21.89], [-4.66, 6.37, 22.75], [-1.9, 10.25, 22.75], [-2.08, 7.46, 23.8], [-4.44, 9.15, 23.76], [-0.88, 5.53, 24.65], [-3.27, 8.33, 24.91], [-4.46, 7.03, 25.7], [-2.07, 9.62, 25.71], [0.6, 9.55, 26.55], [-1.9, 7.02, 26.58], [-0.69, 8.33, 27.35], [-3.08, 11.09, 27.42], [-1.71, 9.43, 28.41], [0.33, 7.33, 28.48], [0.07, 4.47, 6.63], [-1.44, 12.17, 6.63], [-3.69, 2.78, 7.51], [-0.48, 11.09, 7.74], [-2.13, 4.28, 8.53], [-0.05, 1.27, 8.53], [-1.91, 12.42, 9.34], [-4.65, 4.21, 9.34], [-3.49, 5.54, 10.1], [-1.09, 2.77, 10.43], [-4.26, 11.91, 11.27], [-2.31, 4.72, 11.27], [-2.51, 1.94, 12.31], [-4.87, 3.6, 12.31], [-0.48, 11.08, 13.18], [-3.69, 2.77, 13.48], [-4.01, 12.54, 14.29], [-2.56, 4.08, 14.29], [0.04, 4.08, 15.03], [-2.23, 1.46, 15.03], [-1.09, 2.77, 15.85], [-3.49, 5.54, 16.15], [-2.27, 3.6, 17.02], [0.08, 1.94, 17.02], [0.29, 4.71, 18.04], [-1.66, 11.91, 18.04], [-3.69, 2.77, 18.91], [-0.48, 11.08, 19.21], [-2.02, 4.23, 20.03], [-0.16, 1.31, 20.03], [-1.94, 12.39, 20.77], [-4.62, 4.23, 20.77], [-3.49, 5.54, 21.59], [-1.09, 2.77, 21.89], [-4.25, 11.91, 22.75], [-2.31, 4.71, 22.75], [-2.49, 1.95, 23.77], [-4.82, 3.62, 23.72], [-0.45, 11.1, 24.62], [-3.67, 2.82, 24.91], [-4.09, 12.62, 25.67], [-2.45, 4.07, 25.77], [0.13, 3.96, 26.68], [-2.34, 1.5, 26.44], [-1.18, 2.74, 27.37], [-3.51, 5.56, 27.6], [-2.24, 3.73, 28.46], [-0.45, 1.45, 28.56], [-4.71, 10.01, 6.63], [-7.04, 6.63, 6.63], [-8.48, 8.32, 7.51], [-6.08, 5.55, 7.74], [-6.92, 9.82, 8.53], [-4.84, 6.81, 8.53], [-7.51, 6.88, 9.34], [-9.43, 9.75, 9.34], [-8.27, 11.09, 10.1], [-5.88, 8.32, 10.43], [-9.86, 6.36, 11.27], [-7.09, 10.26, 11.27], [-7.3, 7.48, 12.31], [-9.65, 9.14, 12.31], [-6.08, 5.54, 13.18], [-8.47, 8.31, 13.48], [-9.61, 7.0, 14.29], [-7.34, 9.62, 14.29], [-4.74, 9.62, 15.03], [-7.01, 7.0, 15.03], [-5.88, 8.31, 15.85], [-8.27, 11.08, 16.15], [-7.06, 9.14, 17.02], [-4.7, 7.48, 17.02], [-4.5, 10.25, 18.04], [-7.26, 6.37, 18.04], [-8.47, 8.31, 18.91], [-6.08, 5.54, 19.21], [-6.81, 9.77, 20.03], [-4.95, 6.85, 20.03], [-7.54, 6.85, 20.77], [-9.41, 9.77, 20.77], [-8.27, 11.08, 21.59], [-5.88, 8.31, 21.89], [-9.86, 6.37, 22.75], [-7.09, 10.25, 22.75], [-7.31, 7.51, 23.85], [-9.68, 9.11, 23.9], [-6.08, 5.55, 24.58], [-8.49, 8.27, 25.05], [-9.61, 6.93, 25.86], [-7.3, 9.57, 25.84], [-4.68, 9.65, 26.44], [-7.04, 6.9, 26.56], [-5.83, 8.27, 27.2], [-8.24, 11.05, 27.73], [-6.94, 9.02, 28.52], [-4.65, 7.49, 28.31], [-5.12, 4.47, 6.63], [-6.64, 12.17, 6.63], [-8.07, 13.86, 7.51], [-5.68, 11.09, 7.74], [-7.32, 4.28, 8.53], [-4.43, 12.35, 8.53], [-7.11, 12.42, 9.34], [-9.02, 15.29, 9.34], [-8.68, 5.54, 10.1], [-5.47, 13.86, 10.43], [-9.46, 11.91, 11.27], [-7.5, 4.72, 11.27], [-6.89, 13.03, 12.31], [-9.24, 14.68, 12.31], [-5.67, 11.08, 13.18], [-8.07, 13.85, 13.48], [-9.2, 12.54, 14.29], [-6.93, 15.16, 14.29], [-5.15, 4.08, 15.03], [-6.6, 12.54, 15.03], [-5.47, 13.85, 15.85], [-8.68, 5.54, 16.15], [-6.65, 14.68, 17.02], [-4.29, 13.03, 17.02], [-4.91, 4.71, 18.04], [-6.85, 11.91, 18.04], [-8.07, 13.85, 18.91], [-5.67, 11.08, 19.21], [-7.22, 4.23, 20.03], [-4.54, 12.39, 20.03], [-7.14, 12.39, 20.77], [-9.0, 15.32, 20.77], [-8.68, 5.54, 21.59], [-5.47, 13.85, 21.89], [-9.45, 11.91, 22.75], [-7.5, 4.71, 22.75], [-6.89, 13.04, 23.85], [-9.25, 14.66, 23.83], [-5.71, 11.08, 24.6], [-8.1, 13.83, 25.01], [-9.18, 12.46, 25.77], [-6.82, 15.08, 25.82], [-5.0, 4.16, 26.34], [-6.62, 12.52, 26.65], [-5.44, 13.97, 27.11], [-8.65, 5.47, 27.69], [-6.19, 14.96, 28.42], [-4.03, 13.22, 28.27], [-4.97, 13.35, 41.37], [-2.89, 9.73, 40.8], [-4.95, 5.0, 40.52], [-2.27, 12.64, 39.95], [-0.65, 9.8, 40.0], [-5.11, 13.65, 39.11], [-7.02, 4.58, 38.38], [-4.23, 12.11, 37.61], [-2.7, 9.34, 37.64], [-4.34, 3.89, 36.85], [-1.99, 12.2, 36.9], [-7.2, 4.96, 36.12], [-1.1, 10.62, 35.42], [-5.45, 14.47, 34.63], [-3.94, 11.66, 34.59], [-5.61, 6.22, 33.9], [-4.03, 3.35, 33.76], [-1.37, 11.17, 33.1], [-3.41, 2.03, 31.8], [-7.69, 5.93, 31.36], [-5.56, 14.27, 31.74], [-3.26, 10.28, 31.1], [-5.35, 5.78, 30.82], [-3.96, 12.74, 29.9], [-2.19, 4.12, 41.37], [-0.11, 0.49, 40.8], [-1.35, 6.85, 40.52], [-9.47, 8.94, 39.95], [-7.85, 6.11, 40.0], [-2.33, 4.42, 39.11], [-3.42, 6.43, 38.38], [-1.45, 2.87, 37.61], [-9.89, 5.65, 37.64], [-0.74, 5.74, 36.85], [-9.19, 8.51, 36.9], [-3.6, 6.81, 36.12], [-8.3, 6.93, 35.42], [-2.77, 5.17, 34.61], [-1.18, 2.43, 34.66], [-2.02, 8.09, 33.98], [-0.49, 5.32, 33.96], [-8.44, 7.33, 33.12], [-9.55, 9.33, 32.47], [-4.07, 7.55, 31.63], [-2.38, 4.83, 31.66], [-0.56, 1.41, 30.84], [-1.81, 7.62, 30.94], [0.25, 4.25, 30.27], [-8.57, 11.51, 41.37], [-6.49, 7.88, 40.8], [-7.73, 14.24, 40.52], [-5.87, 10.79, 39.95], [-4.25, 7.96, 40.0], [-8.71, 11.81, 39.11], [0.17, 8.28, 38.38], [-7.83, 10.26, 37.61], [-6.3, 7.49, 37.64], [-7.12, 13.13, 36.85], [-5.59, 10.36, 36.9], [-0.0, 8.65, 36.12], [-4.7, 8.78, 35.42], [-9.1, 12.62, 34.64], [-7.56, 9.84, 34.65], [-8.42, 15.54, 33.9], [-6.87, 12.74, 33.92], [-4.94, 9.11, 33.14], [-6.0, 11.15, 32.42], [-0.49, 9.49, 31.71], [-8.9, 12.28, 31.64], [-6.93, 8.8, 30.75], [-8.32, 15.2, 30.73], [-6.07, 11.67, 30.18]], "relaxed_positions_A": [[0.48, 10.01, 6.63], [-1.85, 6.63, 6.63], [-3.28, 8.32, 7.51], [-0.89, 5.55, 7.74], [-1.72, 9.82, 8.53], [0.36, 6.81, 8.53], [-2.32, 6.88, 9.34], [-4.24, 9.75, 9.34], [-3.08, 11.09, 10.1], [-0.68, 8.32, 10.43], [-4.67, 6.36, 11.27], [-1.9, 10.26, 11.27], [-2.11, 7.48, 12.31], [-4.46, 9.14, 12.31], [-0.89, 5.54, 13.18], [-3.28, 8.31, 13.48], [-4.42, 7.0, 14.29], [-2.15, 9.62, 14.29], [0.45, 9.62, 15.03], [-1.82, 7.0, 15.03], [-0.69, 8.31, 15.85], [-3.08, 11.08, 16.15], [-1.86, 9.14, 17.02], [0.49, 7.48, 17.02], [0.7, 10.25, 18.04], [-2.07, 6.37, 18.04], [-3.28, 8.31, 18.91], [-0.89, 5.54, 19.21], [-1.62, 9.77, 20.03], [0.24, 6.85, 20.03], [-2.35, 6.85, 20.77], [-4.21, 9.77, 20.77], [-3.08, 11.08, 21.59], [-0.69, 8.31, 21.89], [-4.66, 6.37, 22.75], [-1.9, 10.25, 22.75], [-2.1, 7.46, 23.78], [-4.44, 9.16, 23.75], [-0.88, 5.53, 24.68], [-3.27, 8.32, 24.92], [-4.46, 7.04, 25.7], [-2.09, 9.63, 25.69], [0.62, 9.54, 26.54], [-1.9, 7.02, 26.57], [-0.66, 8.31, 27.36], [-3.06, 11.07, 27.45], [-1.66, 9.43, 28.4], [0.34, 7.31, 28.51], [0.07, 4.47, 6.63], [-1.44, 12.17, 6.63], [-3.69, 2.78, 7.51], [-0.48, 11.09, 7.74], [-2.13, 4.28, 8.53], [-0.05, 1.27, 8.53], [-1.91, 12.42, 9.34], [-4.65, 4.21, 9.34], [-3.49, 5.54, 10.1], [-1.09, 2.77, 10.43], [-4.26, 11.91, 11.27], [-2.31, 4.72, 11.27], [-2.51, 1.94, 12.31], [-4.87, 3.6, 12.31], [-0.48, 11.08, 13.18], [-3.69, 2.77, 13.48], [-4.01, 12.54, 14.29], [-2.56, 4.08, 14.29], [0.04, 4.08, 15.03], [-2.23, 1.46, 15.03], [-1.09, 2.77, 15.85], [-3.49, 5.54, 16.15], [-2.27, 3.6, 17.02], [0.08, 1.94, 17.02], [0.29, 4.71, 18.04], [-1.66, 11.91, 18.04], [-3.69, 2.77, 18.91], [-0.48, 11.08, 19.21], [-2.02, 4.23, 20.03], [-0.16, 1.31, 20.03], [-1.94, 12.39, 20.77], [-4.62, 4.23, 20.77], [-3.49, 5.54, 21.59], [-1.09, 2.77, 21.89], [-4.25, 11.91, 22.75], [-2.31, 4.71, 22.75], [-2.5, 1.94, 23.75], [-4.82, 3.63, 23.71], [-0.45, 11.09, 24.64], [-3.67, 2.81, 24.9], [-4.09, 12.61, 25.66], [-2.47, 4.07, 25.74], [0.13, 3.96, 26.66], [-2.35, 1.5, 26.43], [-1.18, 2.73, 27.37], [-3.51, 5.56, 27.62], [-2.27, 3.69, 28.44], [-0.46, 1.44, 28.58], [-4.71, 10.01, 6.63], [-7.04, 6.63, 6.63], [-8.48, 8.32, 7.51], [-6.08, 5.55, 7.74], [-6.92, 9.82, 8.53], [-4.84, 6.81, 8.53], [-7.51, 6.88, 9.34], [-9.43, 9.75, 9.34], [-8.27, 11.09, 10.1], [-5.88, 8.32, 10.43], [-9.86, 6.36, 11.27], [-7.09, 10.26, 11.27], [-7.3, 7.48, 12.31], [-9.65, 9.14, 12.31], [-6.08, 5.54, 13.18], [-8.47, 8.31, 13.48], [-9.61, 7.0, 14.29], [-7.34, 9.62, 14.29], [-4.74, 9.62, 15.03], [-7.01, 7.0, 15.03], [-5.88, 8.31, 15.85], [-8.27, 11.08, 16.15], [-7.06, 9.14, 17.02], [-4.7, 7.48, 17.02], [-4.5, 10.25, 18.04], [-7.26, 6.37, 18.04], [-8.47, 8.31, 18.91], [-6.08, 5.54, 19.21], [-6.81, 9.77, 20.03], [-4.95, 6.85, 20.03], [-7.54, 6.85, 20.77], [-9.41, 9.77, 20.77], [-8.27, 11.08, 21.59], [-5.88, 8.31, 21.89], [-9.86, 6.37, 22.75], [-7.09, 10.25, 22.75], [-7.32, 7.5, 23.83], [-9.67, 9.11, 23.88], [-6.08, 5.55, 24.61], [-8.5, 8.27, 25.04], [-9.62, 6.93, 25.85], [-7.31, 9.56, 25.83], [-4.69, 9.66, 26.47], [-7.05, 6.9, 26.56], [-5.85, 8.27, 27.23], [-8.24, 11.02, 27.76], [-6.94, 9.0, 28.55], [-4.69, 7.45, 28.33], [-5.12, 4.47, 6.63], [-6.64, 12.17, 6.63], [-8.07, 13.86, 7.51], [-5.68, 11.09, 7.74], [-7.32, 4.28, 8.53], [-4.43, 12.35, 8.53], [-7.11, 12.42, 9.34], [-9.02, 15.29, 9.34], [-8.68, 5.54, 10.1], [-5.47, 13.86, 10.43], [-9.46, 11.91, 11.27], [-7.5, 4.72, 11.27], [-6.89, 13.03, 12.31], [-9.24, 14.68, 12.31], [-5.67, 11.08, 13.18], [-8.07, 13.85, 13.48], [-9.2, 12.54, 14.29], [-6.93, 15.16, 14.29], [-5.15, 4.08, 15.03], [-6.6, 12.54, 15.03], [-5.47, 13.85, 15.85], [-8.68, 5.54, 16.15], [-6.65, 14.68, 17.02], [-4.29, 13.03, 17.02], [-4.91, 4.71, 18.04], [-6.85, 11.91, 18.04], [-8.07, 13.85, 18.91], [-5.67, 11.08, 19.21], [-7.22, 4.23, 20.03], [-4.54, 12.39, 20.03], [-7.14, 12.39, 20.77], [-9.0, 15.32, 20.77], [-8.68, 5.54, 21.59], [-5.47, 13.85, 21.89], [-9.45, 11.91, 22.75], [-7.5, 4.71, 22.75], [-6.9, 13.03, 23.83], [-9.24, 14.66, 23.82], [-5.71, 11.08, 24.64], [-8.1, 13.82, 25.01], [-9.2, 12.47, 25.77], [-6.81, 15.08, 25.8], [-5.01, 4.15, 26.36], [-6.65, 12.53, 26.6], [-5.46, 13.97, 27.12], [-8.66, 5.48, 27.73], [-6.22, 14.94, 28.42], [-4.05, 13.21, 28.26], [-5.0, 13.42, 41.4], [-2.92, 9.79, 40.83], [-4.97, 5.07, 40.55], [-2.29, 12.7, 39.98], [-0.68, 9.87, 40.03], [-5.14, 13.72, 39.15], [-7.04, 4.65, 38.42], [-4.25, 12.17, 37.64], [-2.72, 9.41, 37.67], [-4.36, 3.96, 36.88], [-2.02, 12.27, 36.94], [-7.22, 5.03, 36.15], [-1.12, 10.69, 35.45], [-5.46, 14.51, 34.65], [-3.98, 11.71, 34.65], [-5.62, 6.28, 33.94], [-4.03, 3.39, 33.79], [-1.35, 11.2, 33.15], [-3.37, 2.09, 31.77], [-7.67, 5.93, 31.39], [-5.5, 14.24, 31.77], [-3.29, 10.34, 31.14], [-5.34, 5.79, 30.84], [-4.0, 12.77, 29.9], [-2.21, 4.18, 41.4], [-0.14, 0.56, 40.83], [-1.38, 6.92, 40.55], [-9.49, 9.01, 39.98], [-7.87, 6.17, 40.03], [-2.36, 4.48, 39.15], [-3.45, 6.5, 38.42], [-1.47, 2.94, 37.64], [-9.92, 5.71, 37.67], [-0.76, 5.81, 36.88], [-9.21, 8.58, 36.94], [-3.62, 6.87, 36.15], [-8.32, 7.0, 35.45], [-2.78, 5.23, 34.63], [-1.19, 2.47, 34.7], [-2.04, 8.19, 33.99], [-0.49, 5.37, 33.97], [-8.44, 7.34, 33.14], [-9.56, 9.35, 32.5], [-4.11, 7.62, 31.56], [-2.4, 4.9, 31.73], [-0.56, 1.42, 30.89], [-1.82, 7.69, 31.01], [0.21, 4.28, 30.31], [-8.59, 11.57, 41.4], [-6.52, 7.95, 40.83], [-7.76, 14.31, 40.55], [-5.89, 10.86, 39.98], [-4.27, 8.02, 40.03], [-8.73, 11.87, 39.15], [0.15, 8.34, 38.42], [-7.85, 10.33, 37.64], [-6.32, 7.56, 37.67], [-7.14, 13.2, 36.88], [-5.62, 10.42, 36.94], [-0.02, 8.72, 36.15], [-4.72, 8.84, 35.45], [-9.13, 12.69, 34.66], [-7.57, 9.87, 34.68], [-8.45, 15.58, 33.94], [-6.88, 12.77, 33.95], [-4.95, 9.13, 33.16], [-6.02, 11.18, 32.45], [-0.52, 9.59, 31.62], [-8.92, 12.31, 31.68], [-6.97, 8.82, 30.82], [-8.29, 15.22, 30.79], [-6.1, 11.67, 30.2]], "largest_force_eV_per_A": 0.046}, "notes_on_the_results": {"warnings": ["The joined cell has rearranged, moving an atom of Si in YSi₂ by 1.6 Å, and another search could end elsewhere."]}, "run_times": ["structure search with the learned potential PET-MAD and D3 (264 atoms): 515 s on 16 vCPUs (AMD EPYC).", "r²SCAN+rVV10 potentials and edges of a bulk crystal in our DFT code (12 atoms): 7 s on 16 vCPUs (AMD EPYC).", "HSE06 band edges of a bulk crystal in our DFT code (12 atoms): 18 s on 16 vCPUs (Intel Xeon).", "r²SCAN+rVV10 relaxation of a slab in our DFT code, 3 runs (72 to 264 atoms): 130 to 1,220 s each on 16 vCPUs (Intel Xeon).", "r²SCAN+rVV10 single point of a slab in our DFT code, 2 runs (192 to 264 atoms): 218 to 588 s each on 60 vCPUs (AMD EPYC, Intel Xeon).", "r²SCAN+rVV10 single point of a slab in our DFT code (72 atoms): 138 s on 16 vCPUs (Intel Xeon)."]}